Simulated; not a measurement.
{"series": "Ordered monolayers: R–COOH → RCOO* + ½ H₂; bare Au(111); 4.58 molecules per nm²", "what_changes": "the tail", "about": "These values are gathered from the members' own records, and the series may have further members that aren't given here. A pair of members is compared in the methods that have both. The methods disagree on it if two put it in opposite orders, each by more than any stated margin, and it's otherwise too close to tell if one is within that margin. Signs are counted likewise. A percentage is null where the mean size is within the margin. Agreement between methods doesn't show that they're right.", "quantities": [{"quantity": "the energy of the equation, per molecule, in eV", "methods_and_checks": ["Plane-wave PAW DFT in VASP 6.6.1, at 0 K with no vibrations. rev-vdW-DF2 relaxed the structures, and r²SCAN+rVV10, optB88-vdW and BEEF-vdW are single points on those. These calculations missed our marks against measured monolayers, as their changes of work function are off by 69 to 87%, mostly too negative, and their energies are unchecked. A second, harder search of 55 random layers found a packing over 0.1 eV lower for 3 of them, by up to 0.3 eV (16%). It moved their changes of work function, which depend strongly on the packing, by about 0.14 eV (12%) on average, and by up to 1.6 eV."], "members": [{"member": "R = ethyl", "rev-vdW-DF2": 0.07, "r²SCAN+rVV10": 0.0, "optB88-vdW": -0.08, "BEEF-vdW": 0.36}, {"member": "R = butyl", "rev-vdW-DF2": 0.0, "r²SCAN+rVV10": -0.06, "optB88-vdW": -0.21, "BEEF-vdW": 0.27}, {"member": "R = phenyl", "rev-vdW-DF2": -0.11, "r²SCAN+rVV10": -0.22, "optB88-vdW": -0.31, "BEEF-vdW": 0.23}, {"member": "R = benzyl", "note": "This layer is overcrowded: in rev-vdW-DF2 that of 3.43 per nm², at -0.25 eV a molecule, is lower even per area.", "rev-vdW-DF2": -0.11, "r²SCAN+rVV10": -0.22, "optB88-vdW": -0.35, "BEEF-vdW": 0.32}, {"member": "R = octyl", "rev-vdW-DF2": -0.34, "r²SCAN+rVV10": -0.41, "optB88-vdW": -0.69, "BEEF-vdW": -0.01}, {"member": "R = 11-aminoundecyl", "rev-vdW-DF2": -0.69, "r²SCAN+rVV10": -0.78, "optB88-vdW": -1.18, "BEEF-vdW": -0.26}, {"member": "R = 11-hydroxyundecyl", "rev-vdW-DF2": -0.67, "r²SCAN+rVV10": -0.77, "optB88-vdW": -1.16, "BEEF-vdW": -0.24}, {"member": "R = undec-10-enyl", "rev-vdW-DF2": -0.54, "r²SCAN+rVV10": -0.63, "optB88-vdW": -0.99, "BEEF-vdW": -0.14}, {"member": "R = undecyl", "rev-vdW-DF2": -0.59, "r²SCAN+rVV10": -0.66, "optB88-vdW": -1.04, "BEEF-vdW": -0.19}, {"member": "R = 12,12,12-trifluorododecyl", "rev-vdW-DF2": -0.72, "r²SCAN+rVV10": -0.84, "optB88-vdW": -1.25, "BEEF-vdW": -0.32}, {"member": "R = biphenyl-4-yl", "rev-vdW-DF2": -0.42, "r²SCAN+rVV10": -0.55, "optB88-vdW": -0.77, "BEEF-vdW": 0.02}, {"member": "R = dodecyl", "rev-vdW-DF2": -0.68, "r²SCAN+rVV10": -0.76, "optB88-vdW": -1.17, "BEEF-vdW": -0.24}, {"member": "R = octadecyl", "rev-vdW-DF2": -1.2, "r²SCAN+rVV10": -1.28, "optB88-vdW": -1.9, "BEEF-vdW": -0.64}], "agreement": {"margin": 0.1, "all methods": {"on_each_member's_sign": {"agree": 7, "disagree": 3, "too_close_to_tell": 3}, "on_each_pair's_order": {"agree": 59, "disagree": 0, "too_close_to_tell": 19}}, "r²SCAN+rVV10 against rev-vdW-DF2": {"on_each_member's_sign": {"agree": 11, "disagree": 0, "too_close_to_tell": 2}, "on_each_pair's_order": {"agree": 64, "disagree": 0, "too_close_to_tell": 14}, "mean_difference": -0.0908, "mean_absolute_difference_as_percent_of_the_mean_size": 19.2, "mean_absolute_difference_in_changes_between_members_as_percent_of_their_mean_size": 6.2}, "optB88-vdW against rev-vdW-DF2": {"on_each_member's_sign": {"agree": 11, "disagree": 0, "too_close_to_tell": 2}, "on_each_pair's_order": {"agree": 64, "disagree": 0, "too_close_to_tell": 14}, "mean_difference": -0.392, "mean_absolute_difference_as_percent_of_the_mean_size": 83.1, "mean_absolute_difference_in_changes_between_members_as_percent_of_their_mean_size": 44.8}, "BEEF-vdW against rev-vdW-DF2": {"on_each_member's_sign": {"agree": 7, "disagree": 2, "too_close_to_tell": 4}, "on_each_pair's_order": {"agree": 60, "disagree": 0, "too_close_to_tell": 18}, "mean_difference": 0.397, "mean_absolute_difference_as_percent_of_the_mean_size": 84.0, "mean_absolute_difference_in_changes_between_members_as_percent_of_their_mean_size": 20.5}}}, {"quantity": "the change of work function, in eV", "methods_and_checks": ["Plane-wave PAW DFT in VASP 6.6.1, at 0 K with no vibrations. rev-vdW-DF2 relaxed the structures, and r²SCAN+rVV10, optB88-vdW and BEEF-vdW are single points on those. These calculations missed our marks against measured monolayers, as their changes of work function are off by 69 to 87%, mostly too negative, and their energies are unchecked. A second, harder search of 55 random layers found a packing over 0.1 eV lower for 3 of them, by up to 0.3 eV (16%). It moved their changes of work function, which depend strongly on the packing, by about 0.14 eV (12%) on average, and by up to 1.6 eV."], "members": [{"member": "R = ethyl", "rev-vdW-DF2": -0.9, "r²SCAN+rVV10": -0.76, "optB88-vdW": -0.83, "BEEF-vdW": -0.63}, {"member": "R = butyl", "rev-vdW-DF2": -0.9, "r²SCAN+rVV10": -0.76, "optB88-vdW": -0.84, "BEEF-vdW": -0.62}, {"member": "R = phenyl", "rev-vdW-DF2": -1.09, "r²SCAN+rVV10": -0.96, "optB88-vdW": -1.07, "BEEF-vdW": -0.85}, {"member": "R = benzyl", "note": "This layer is overcrowded: in rev-vdW-DF2 that of 3.43 per nm², at -0.25 eV a molecule, is lower even per area.", "rev-vdW-DF2": -0.64, "r²SCAN+rVV10": -0.48, "optB88-vdW": -0.55, "BEEF-vdW": -0.36}, {"member": "R = octyl", "rev-vdW-DF2": -0.9, "r²SCAN+rVV10": -0.75, "optB88-vdW": -0.84, "BEEF-vdW": -0.62}, {"member": "R = 11-aminoundecyl", "rev-vdW-DF2": -0.88, "r²SCAN+rVV10": -0.73, "optB88-vdW": -0.81, "BEEF-vdW": -0.59}, {"member": "R = 11-hydroxyundecyl", "rev-vdW-DF2": -0.53, "r²SCAN+rVV10": -0.39, "optB88-vdW": -0.46, "BEEF-vdW": -0.25}, {"member": "R = undec-10-enyl", "rev-vdW-DF2": -0.61, "r²SCAN+rVV10": -0.46, "optB88-vdW": -0.56, "BEEF-vdW": -0.34}, {"member": "R = undecyl", "rev-vdW-DF2": -0.82, "r²SCAN+rVV10": -0.68, "optB88-vdW": -0.76, "BEEF-vdW": -0.54}, {"member": "R = 12,12,12-trifluorododecyl", "rev-vdW-DF2": 0.61, "r²SCAN+rVV10": 0.77, "optB88-vdW": 0.68, "BEEF-vdW": 0.9}, {"member": "R = biphenyl-4-yl", "rev-vdW-DF2": -1.17, "r²SCAN+rVV10": -1.05, "optB88-vdW": -1.13, "BEEF-vdW": -0.93}, {"member": "R = dodecyl", "rev-vdW-DF2": -0.89, "r²SCAN+rVV10": -0.74, "optB88-vdW": -0.83, "BEEF-vdW": -0.62}, {"member": "R = octadecyl", "rev-vdW-DF2": -0.88, "r²SCAN+rVV10": -0.74, "optB88-vdW": -0.83, "BEEF-vdW": -0.6}], "agreement": {"margin": 0.3, "all methods": {"on_each_member's_sign": {"agree": 12, "disagree": 0, "too_close_to_tell": 1}, "on_each_pair's_order": {"agree": 25, "disagree": 0, "too_close_to_tell": 53}}, "r²SCAN+rVV10 against rev-vdW-DF2": {"on_each_member's_sign": {"agree": 13, "disagree": 0}, "on_each_pair's_order": {"agree": 25, "disagree": 0, "too_close_to_tell": 53}, "mean_difference": 0.144, "mean_absolute_difference_as_percent_of_the_mean_size": 17.3, "mean_absolute_difference_in_changes_between_members_as_percent_of_their_mean_size": 3.1}, "optB88-vdW against rev-vdW-DF2": {"on_each_member's_sign": {"agree": 13, "disagree": 0}, "on_each_pair's_order": {"agree": 25, "disagree": 0, "too_close_to_tell": 53}, "mean_difference": 0.0592, "mean_absolute_difference_as_percent_of_the_mean_size": 7.1, "mean_absolute_difference_in_changes_between_members_as_percent_of_their_mean_size": 4.7}, "BEEF-vdW against rev-vdW-DF2": {"on_each_member's_sign": {"agree": 12, "disagree": 0, "too_close_to_tell": 1}, "on_each_pair's_order": {"agree": 25, "disagree": 0, "too_close_to_tell": 53}, "mean_difference": 0.273, "mean_absolute_difference_as_percent_of_the_mean_size": 32.8, "mean_absolute_difference_in_changes_between_members_as_percent_of_their_mean_size": 4.1}}}]}